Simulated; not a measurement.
{"formula": "BaGe6N8", "space_group": "Imm2", "property": "phonon spectrum", "method": {"name": "harmonic phonons by finite displacements in r²SCAN", "program": "The DFT code for the forces and phonopy 4.13 for the interpolation, with our own scripts for the force constants and sums", "known_error": "In our tests of r²SCAN on insulators without moments, the highest optical frequency at Γ, without any longitudinal shift, was typically 1.3% from the measured one (91 crystals) and the entropy at 298 K 1.2% (62), with nine in ten within about 6 and 4%, but one soft polar mode was 30% too low."}, "notes": ["The force constants are from frozen waves at 5 distinct wavevectors, on a superlattice that is at least 10 Å across.", "The LO–TO splitting is from Born charges and ε∞ found by perturbation theory with r²SCAN.", "The optical frequencies at Γ are without the shift of the longitudinal modes.", "The sums over the modes are given whether or not the crystal survives to each temperature, and leave out anharmonicity and thermal expansion.", "An instability between the calculated wavevectors could be missed, as could a weak one to a uniform strain.", "The Debye temperature is that of a Debye spectrum with the same mean frequency, and can lie far from the usual one, which rests on the sound waves.", "The dispersion's lines are in the reciprocal axes of the conventional cell, and run from Γ up to the wave that doubles the primitive cell. A point with * is interpolated, which is least sure for the lowest branches, and can make a real mode imaginary. At ζ = 0 the longitudinal modes have their shift for that direction.", "Wavevectors q are in the reciprocal axes of the conventional cell. After ≡ comes the shortest equivalent one.", "The remaining notes are on the crystal's structure and ground state.", "The gap in r²SCAN is typically 20 to 30% too narrow, by our tests."], "values": {"has_imaginary_modes": false, "highest_frequency_cm-1": 933, "optical_frequencies_at_gamma_cm-1": [71, 76, 78, 169, 171, 173, 189, 190, 206, 208, 218, 224, 225, 279, 280, 282, 286, 298, 320, 323, 339, 353, 356, 388, 410, 417, 568, 593, 682, 695, 716, 719, 732, 764, 791, 792, 806, 810, 821, 828, 887, 911], "highest_longitudinal_frequency_at_gamma_cm-1": 933, "frequencies_at_zone_boundary_cm-1": {"q = (0, 0, 1) ≡ (0, 1, 0)": [37, 66, 76, 77, 90, 124, 142, 148, 163, 166, 184, 193, 203, 230, 244, 254, 257, 262, 288, 308, 316, 322, 330, 333, 348, 365, 366, 384, 456, 561, 612, 689, 709, 711, 724, 743, 746, 764, 801, 812, 816, 860, 863, 880, 927], "q = (1/2, 1/2, 0)": [62, 64, 86, 87, 98, 122, 130, 133, 158, 167, 173, 192, 220, 224, 238, 250, 256, 279, 282, 295, 302, 328, 340, 349, 349, 355, 364, 419, 430, 577, 595, 685, 697, 731, 734, 754, 757, 773, 799, 806, 816, 841, 850, 908, 914], "q = (1/2, 0, 1/2)": [66, 70, 70, 117, 140, 146, 156, 158, 163, 173, 178, 182, 193, 196, 216, 235, 241, 265, 275, 277, 313, 323, 339, 344, 382, 383, 391, 396, 430, 576, 593, 712, 716, 717, 724, 751, 752, 760, 796, 812, 818, 840, 856, 896, 901], "q = (0, 1/2, 1/2)": [66, 67, 77, 96, 126, 134, 134, 156, 175, 175, 176, 186, 190, 224, 237, 243, 247, 256, 267, 282, 295, 322, 326, 360, 374, 375, 396, 417, 426, 570, 596, 712, 717, 717, 721, 742, 748, 769, 785, 809, 833, 841, 851, 893, 906]}, "dispersion_cm-1": {"(ζ, 0, 0)": {"ζ = 0": [0, 0, 0, 76, 78, 88, 169, 171, 173, 189, 190, 206, 212, 224, 225, 226, 279, 280, 285, 296, 298, 320, 323, 339, 353, 356, 392, 410, 417, 584, 593, 682, 695, 719, 732, 764, 791, 791, 806, 810, 821, 828, 848, 887, 911], "ζ = 1/2*": [64, 65, 77, 84, 98, 118, 123, 132, 160, 173, 192, 210, 214, 229, 236, 246, 250, 260, 277, 308, 314, 328, 334, 340, 350, 352, 372, 399, 438, 574, 601, 684, 698, 730, 733, 748, 772, 777, 800, 806, 816, 850, 855, 883, 918], "ζ = 1": [37, 66, 76, 77, 90, 124, 142, 148, 163, 166, 184, 193, 203, 230, 244, 254, 257, 262, 288, 308, 316, 322, 330, 333, 348, 365, 366, 384, 456, 561, 612, 689, 709, 711, 724, 743, 746, 764, 801, 812, 816, 860, 863, 880, 927]}, "(0, ζ, 0)": {"ζ = 0": [0, 0, 0, 71, 76, 88, 171, 173, 175, 189, 190, 206, 208, 218, 224, 225, 280, 282, 286, 288, 298, 320, 323, 339, 353, 366, 388, 417, 449, 568, 593, 695, 704, 716, 719, 732, 764, 792, 806, 810, 821, 828, 841, 911, 933], "ζ = 1/2*": [48, 50, 73, 77, 80, 119, 129, 155, 165, 179, 180, 180, 197, 239, 242, 259, 266, 273, 281, 296, 307, 323, 329, 333, 350, 365, 380, 401, 452, 565, 603, 692, 706, 713, 722, 736, 756, 774, 802, 814, 818, 839, 854, 901, 930], "ζ = 1": [37, 66, 76, 77, 90, 124, 142, 148, 163, 166, 184, 193, 203, 230, 244, 254, 257, 262, 288, 308, 316, 322, 330, 333, 348, 365, 366, 384, 456, 561, 612, 689, 709, 711, 724, 743, 746, 764, 801, 812, 816, 860, 863, 880, 927]}, "(0, 0, ζ)": {"ζ = 0": [0, 0, 0, 71, 78, 88, 169, 171, 180, 189, 190, 206, 208, 218, 224, 227, 279, 282, 283, 286, 301, 320, 323, 345, 356, 374, 388, 410, 421, 568, 597, 682, 716, 719, 732, 758, 791, 792, 806, 810, 821, 823, 834, 887, 911], "ζ = 1/2*": [67, 70, 70, 109, 123, 127, 158, 165, 166, 178, 183, 188, 189, 205, 215, 238, 257, 259, 263, 292, 293, 314, 347, 353, 379, 383, 391, 393, 437, 569, 597, 709, 719, 719, 720, 743, 746, 765, 798, 810, 818, 849, 851, 893, 904], "ζ = 1": [37, 66, 76, 77, 90, 124, 142, 148, 163, 166, 184, 193, 203, 230, 244, 254, 257, 262, 288, 308, 316, 322, 330, 333, 348, 365, 366, 384, 456, 561, 612, 689, 709, 711, 724, 743, 746, 764, 801, 812, 816, 860, 863, 880, 927]}}, "density_of_states": {"bin_width_cm-1": 50, "percent_of_modes": [0, 9, 6, 12, 9, 8, 8, 8, 3, 0, 0, 4, 0, 1, 10, 6, 8, 4, 3]}, "mean_frequency_cm-1": 422, "mean_frequency_by_element_cm-1": {"Ba": 76, "Ge": 277, "N": 575}, "debye_temperature_of_the_mean_frequency_K": 810, "widest_gap_cm-1": 105, "branch_groups": [{"branches": 29, "range_cm-1": [0, 456], "kinetic_energy_percent": {"Ge": 57, "N": 33, "Ba": 10}}, {"branches": 1, "range_cm-1": [561, 584], "kinetic_energy_percent": {"N": 78, "Ge": 22}}, {"branches": 1, "range_cm-1": [592, 612], "kinetic_energy_percent": {"N": 80, "Ge": 20}}, {"branches": 12, "range_cm-1": [682, 863], "kinetic_energy_percent": {"N": 92}}, {"branches": 2, "range_cm-1": [880, 933], "kinetic_energy_percent": {"N": 93}}], "zero_point_energy_meV_per_atom": 78.5, "vibrational_free_energy_meV_per_atom": {"50 K": 78, "100 K": 77, "200 K": 68, "298 K": 52, "600 K": -29, "1000 K": -190}, "vibrational_entropy_J_per_K_mol_atoms": {"50 K": 1.4, "100 K": 4.9, "200 K": 12.2, "298 K": 18.4, "600 K": 32.5, "1000 K": 44.4}, "isochoric_heat_capacity_J_per_K_mol_atoms": {"50 K": 2.9, "100 K": 7.5, "200 K": 13.7, "298 K": 17.5, "600 K": 22.3, "1000 K": 23.9}, "isochoric_specific_heat_at_298_K_J_per_g_K": 0.382, "mean_on_site_force_constant_N_per_m": {"Ba": 56, "Ge": 443, "N": 327}, "rms_displacement_along_one_axis_at_298_K_Å": {"Ba": 0.104, "Ge": 0.059, "N": 0.08}, "rms_displacement_along_one_axis_at_0_K_Å": {"Ba": 0.042, "Ge": 0.034, "N": 0.055}, "rms_displacement_by_axis_at_298_K_Å": {"Ba": {"a": 0.104, "b": 0.101, "c": 0.107}, "Ge": {"a": 0.06, "b": 0.061, "c": 0.056}, "N": {"a": 0.08, "b": 0.084, "c": 0.076}}}, "structure": {"cell": {"a": 8.325, "b": 9.773, "c": 5.105}, "sites": [["Ba", "2a", 0, 0, 0], ["Ge", "4d", 0, 0.3748, 0.4695], ["Ge", "8e", 0.2038, 0.3406, 0.9787], ["N", "4c", 0.2018, 0, 0.5572], ["N", "4d", 0, 0.3113, 0.1279], ["N", "8e", 0.185, 0.3061, 0.622]], "relaxed_in": "r²SCAN", "starting_structure": "a guess, made by putting other elements into another crystal's structure, and relaxing or resizing it with learned potentials"}, "ground_state": {"method": "r²SCAN", "program": "dft", "energy_above_hull_meV_per_atom": 0, "magnetic_order": "none"}, "notes_on_the_results": {"notes": ["The zone's boundary is listed only where a wave doubles the cell. The softest mode there has 63% of its kinetic energy on Ge and 37% on N. N moves furthest."]}, "run_times": {"this_property": ["r²SCAN single point (15 atoms, 128 k-points): 20 s on 4 vCPUs (AMD EPYC).", "r²SCAN single point, 112 runs: from 8 s (15 atoms, 128 k-points) to 27 s (30 atoms, 64 k-points) on 16 vCPUs (AMD EPYC), summing to 35 min.", "r²SCAN DFPT permittivity and Born charges with their ground state (15 atoms, 45 k-points, further k-points of its own for the field's response): 15 s on 16 vCPUs (AMD EPYC).", "phonopy, phonon spectrum and thermal properties from given force constants (15 atoms): 4 s on 4 vCPUs (AMD EPYC).", "phonopy, phonon density of states from given force constants (15 atoms): 2 s on 4 vCPUs (AMD EPYC).", "phonopy, phonon dispersion from given force constants (15 atoms): 3 s on 4 vCPUs (AMD EPYC).", "Together these used 9.5 vCPU-hours."]}}